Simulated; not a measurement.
{"formula": "TiGeSe6", "space_group": "C2/m", "property": "orbital make-up of the electronic states", "method": {"name": "r²SCAN+rVV10, with Löwdin's projections of the states", "program": "our DFT code", "known_error": "In our tests on 61 crystals, our DFT code and VASP agreed within 0.05 eV on a centre and 1 point on a share nine times in ten, but another choice of orbitals often changes a share by 10 to 60% of itself, and typically moves a centre by 0.1 eV, or by 0.3 for an early metal's d and 0.7 for a metal's p."}, "notes": ["Our DFT code projects the states on free atoms' orbitals, made orthogonal by Löwdin's method, and our own script averages over energy, so counts and shares are approximate.", "A shell's centre is the mean energy of the middle 80% of its filled states, over all its element's atoms, and its marks are the means around their 10% and 90% points. Its count includes its share of the bonds, so a formally empty shell has one too.", "Energies are from the valence-band top, and states are counted down to −17 eV. A shell may have gaps between its marks, so its centre is a mean and needn't be a level. Weight in a distant band can pull a mark far out, and the centre too.", "The shares of the highest filled and the lowest empty state are means over any states that are degenerate with them. Those within 0.3 eV can differ, since a flatter band nearby can outweigh that state.", "The rest of the states lies in shells that aren't named, such as most elements' outer s, or in no orbital, as between the atoms. Most metals' empty p shells aren't projected on, so their neighbours' counts and shares take in part of that weight.", "These states are calculated without spin–orbit coupling, which would split Se 4p."], "caution": "The crystal's structure or ground state is in some doubt; see the notes after the results.", "structure": {"cell": {"a": 13.291, "b": 3.571, "c": 16.373, "beta": 104.65}, "sites": [["Ti", "4i", 0.2408, 0, 0.2523], ["Ge", "4i", 0.2143, 0, 0.4056], ["Se", "4i", 0.1031, 0, 0.1057], ["Se", "4i", 0.1214, 0, 0.6683], ["Se", "4i", 0.1681, 0, 0.8185], ["Se", "4i", 0.3431, 0, 0.9814], ["Se", "4i", 0.374, 0, 0.5334], ["Se", "4i", 0.4056, 0, 0.7574]], "relaxed_in": "r²SCAN+rVV10", "starting_structure": "a guess, made by putting other elements into another crystal's structure, and relaxing or resizing it with learned potentials"}, "values": {"filled_shells": {"Ti 3d": {"electrons_per_atom": 2.8, "centre_eV": -2.34, "lower_mark_eV": -7.2, "upper_mark_eV": -0.9}, "Ge 4s": {"electrons_per_atom": 1.6, "centre_eV": -8.02, "lower_mark_eV": -12.5, "upper_mark_eV": -2.2}, "Ge 4p": {"electrons_per_atom": 2.2, "centre_eV": null, "lower_mark_eV": null, "upper_mark_eV": -1.8}, "Se 4p": {"electrons_per_atom": 4.2, "centre_eV": -3.18, "lower_mark_eV": -6.5, "upper_mark_eV": -1.0}}, "shares_within_0.3_eV_of_the_valence_band_top_percent": {"Se 4p": 81, "Ti 3d": 8, "Ge 4s": 4, "Ge 4p": 1, "the rest": 6}, "shares_within_0.3_eV_of_the_conduction_band_bottom_percent": {"Se 4p": 46, "Ti 3d": 35, "Ge 4p": 6, "Ge 4s": 3, "the rest": 9}, "shares_of_the_highest_filled_state_percent": {"Se 4p": 81, "Ti 3d": 9, "Ge 4s": 5, "Ge 4p": 1, "the rest": 5}, "shares_of_the_lowest_empty_state_percent": {"Se 4p": 49, "Ti 3d": 24, "Ge 4p": 9, "Ge 4s": 6, "the rest": 12}}, "ground_state": {"method": "r²SCAN+rVV10", "program": "our DFT code", "energy_above_hull_meV_per_atom": 73, "magnetic_order": "none"}, "notes_on_the_results": {"notes": ["Part of Ge 4p lies far down, among the s bands, which pull its lower mark down to −13.5 eV, and can pull its centre too, which comes out at −4.77 eV, so neither is given as a value.", "The remaining notes are on the crystal's structure and ground state.", "At its size, the gap in r²SCAN+rVV10 is typically 20 to 40% too narrow, by our tests, and can be under half the real one."]}, "run_times": {"this_property": ["Our DFT code, r²SCAN+rVV10 single point with density of states (16 atoms, 9×9×9 k-mesh, 16×16×16 k-mesh for the density of states): 3.5 min on 16 vCPUs (AMD EPYC)."]}}